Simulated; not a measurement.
{"formula": "Rb7Cu3O8", "space_group": "P1", "property": "effective masses", "method": {"name": "r²SCAN without spin–orbit coupling or phonons, as the bare bands' conductivity masses, averaged over each edge's carriers at 300 K", "program": "The DFT code and BoltzTraP2 26.3.1"}, "notes": ["A carrier's mass is the harmonic mean over directions.", "The distance to the next band is the least at one k-point, among the states within 0.1 eV of the edge.", "A density-of-states mass gives the effective density of states at 300 K, and can lie under the conductivity mass where a band isn't parabolic.", "Values are capped at 50 mₑ. A heavier mass is only rough, and the interpolation's noise can make it far too light.", "Coordinates of k are in the reciprocal axes of the conventional cell.", "The remaining notes are on the crystal's structure and ground state.", "In our tests on oxides and fluorides of Cu or Ag that is beyond divalent, the gap in r²SCAN was typically 45 to 65% narrower than HSE06's, which may itself be too wide."], "caution": "Some of these results are doubtful; see the notes after them.", "values": {"electron_mass_mₑ": 13, "electron_masses_by_direction_mₑ": {"along c": 5.1, "at 11° from [1−10]": 30, "at 23° from [110]": "over 50"}, "electron_density_of_states_mass_mₑ": 13, "effective_density_of_conduction_states_at_300_K_per_cm3": 1.2e+21, "conduction_bottom_at": "Γ", "distance_to_the_next_conduction_band_eV": 0.09, "hole_mass_mₑ": 33, "hole_masses_by_direction_mₑ": {"at 4° from [011]": 17, "at 22° from [1−11]": 41, "at 24° from the normal to the bc plane": "over 50"}, "hole_density_of_states_mass_mₑ": 20, "effective_density_of_valence_states_at_300_K_per_cm3": 2.2e+21, "valence_top_at": "zone-boundary point k = (0.5, 0, 0)", "distance_to_the_next_valence_band_eV": 0.02}, "structure": {"cell": {"a": 6.325, "b": 6.951, "c": 8.694, "alpha": 71.08, "beta": 76.36, "gamma": 83.79}, "sites": [["Rb", "1a", 0, 0, 0], ["Rb", "1a", 0.0068, 0.0351, 0.5705], ["Rb", "1a", 0.3293, 0.5094, 0.0625], ["Rb", "1a", 0.522, 0.8214, 0.2247], ["Rb", "1a", 0.5314, 0.7552, 0.6375], ["Rb", "1a", 0.6608, 0.25, 0.3218], ["Rb", "1a", 0.8855, 0.5433, 0.8954], ["Cu", "1a", 0.0173, 0.6335, 0.3788], ["Cu", "1a", 0.2644, 0.3937, 0.6048], ["Cu", "1a", 0.5053, 0.1536, 0.8369], ["O", "1a", 0.1303, 0.6473, 0.5581], ["O", "1a", 0.2128, 0.405, 0.4034], ["O", "1a", 0.3153, 0.3856, 0.8049], ["O", "1a", 0.3962, 0.1382, 0.6557], ["O", "1a", 0.6067, 0.2105, 0.9962], ["O", "1a", 0.6463, 0.9059, 0.8688], ["O", "1a", 0.8679, 0.8746, 0.3567], ["O", "1a", 0.9176, 0.5866, 0.2146]], "relaxed_in": "r²SCAN", "starting_structure": "a guess, made by putting other elements into another crystal's structure, and relaxing or resizing it with learned potentials"}, "ground_state": {"method": "r²SCAN", "program": "dft", "energy_above_hull_meV_per_atom": 8, "magnetic_order": "none"}, "notes_on_the_results": {"notes": ["Electrons, whose edge lies at Γ: 5.10 mₑ along c, 30.3 at 11° from [1−10] and 160 at 23° from [110], with a harmonic mean of 12.8. Their density-of-states mass, with all bands and valleys, is 13.2 mₑ. At the edge's own wavevector, the next band lies 0.18 eV higher. Among the states within 0.1 eV of the edge, that vertical distance falls to about 0.09 eV.", "Holes, whose edge lies at the zone-boundary point k = (0.5, 0, 0): 17.4 mₑ at 4° from [011], 41.3 at 22° from [1−11] and 100 at 24° from the normal to the bc plane, with a harmonic mean of 32.8. Their density-of-states mass, with all bands and valleys, is 19.7 mₑ. At the edge's own wavevector, the next band lies 0.05 eV lower. Among the states within 0.1 eV of the edge, that vertical distance falls to about 0.02 eV.", "HSE06 puts the valence top at zone-boundary point k = (0.5, 0.5, 0.5), so the holes' masses may differ from these.", "The gap of these bands, 1.40 eV, is well under HSE06's with spin–orbit coupling, 2.62, but HSE06 can overstate the gaps of such compounds, so either may be the nearer."], "on_the_method": {"known_error": "We have no test on bands as narrow as its electrons' and holes', whose masses depend strongly on the functional, and whose real carriers often hop as small polarons."}}, "run_times": {"this_property": ["r²SCAN single point with band energies, 4 runs (18 atoms, 36 k-points): from 25 s (bands at 86 k-points) to 80 s (bands at 320 k-points) on 16 vCPUs, summing to 3.1 min.", "BoltzTraP2, band interpolation and Boltzmann transport (18 atoms, 10 bands, 355 irreducible k-points): 7 s on 4 vCPUs (Intel Xeon).", "Together these used 51 vCPU-minutes."]}}